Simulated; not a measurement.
{"property": "how strain changes a point defect's energies", "host": "rutile SnO2", "formula": "SnO2", "defect": "Ir on a site of Sn", "symbol": "Ir_Sn", "method": "Plane-wave PAW DFT, in a supercell of 120 sites with one k-point away from Γ, Gaussian smearing of 0.01 eV and no symmetry, at 0 K and without vibrations, dispersion or spin–orbit coupling. Each charge starts from its own lowest site, structure and spin, which a search of many sites, rebonded shapes and random moves had found in r²SCAN and HSE06, without strain. HSE06 relaxed the atoms to 0.005 eV/Å without strain, and to 0.01 at each strain of the series. DD-r²SCAN and r²SCAN each moved the atoms again, without strain. Each method has its own lattice and elastic constants, and its cutoff's middle is 510 eV in HSE06, 570 eV in DD-r²SCAN and 570 eV in r²SCAN. DD-r²SCAN is a dielectric-dependent global hybrid on r²SCAN, whose 24.3% of exact exchange is the inverse of r²SCAN's optical permittivity. G₀W₀ gives only the slope of the host's gap, on r²SCAN's orbitals and lattice and among 4×4×4 k-points, and warned that its gap or screening isn't converged. Each relaxed cell was searched for lower electronic states, with an open shell's net spin held. A strained one starts from the unstrained structure and magnetic order, so another form may come lower under strain. Dipoles come from the stress less the perfect supercell's, averaged over the defect's own symmetry. Charged formation energies have Kumagai and Oba's correction, with r²SCAN's static permittivity and its slope in the strain. Their dipoles take the band edge's own slope, in place of the program's estimated offset.", "known_error": "Against measurements, and as a share of their mean size, HSE06 missed the volumes of 12 dopants in Si, Ge, GaAs and diamond by 20% on average, the pressure shifts of 16 levels in Si, Ge, GaAs and InP by 19%, and the traceless dipoles of 6 defects in Si and diamond by 26%, with every clear sign right. Most of those levels' shifts are largely the band's own. No other host was checked, and so no oxide or nitride.", "definitions": "Strain and stress are positive in tension. The conventional cell's a lies along x and its b in the plane of x and y, and tensors are listed as xx, yy, zz, yz, xz and xy. The elastic dipole is minus the formation energy's slope in the strain, with the atoms' chemical potentials fixed. The relaxation volume is that energy's slope in the pressure, where 1 Å³ is 6.24 meV/GPa. It's the crystal's change of volume at a fixed number of sites. An atom's listed neighbours are only its nearest, and may leave out bonds that are over about a tenth longer. A charged defect's values depend on where its electrons go, and have the Fermi level tied to the valence band's top unless they name the conduction band. Where a strain splits either edge, dipoles and slopes take its mean, while the series takes the highest valence state and the lowest conduction one. Under biaxial strain the crystal is a film on the named plane with a free face, and under uniaxial stress a bar along the named direction with free sides, both by linear elasticity. The values hold only for the printed form and its copies under the host's symmetry. Any form on an unlike site or along an unlike bond wasn't strained, though it can lie close in energy and have slopes of the other sign.", "notes": ["All the methods share a supercell and k-point that needn't have the host's symmetry. Where an unpaired electron has nearly equal orbitals to choose from, that can pick one or turn the dipole."], "host_crystal": {"space_group": "P4_2/mnm", "a_b_c_Å": {"HSE06": [4.755, 4.755, 3.188], "DD-r²SCAN": [4.721, 4.721, 3.172], "r²SCAN": [4.76, 4.76, 3.201]}, "volume_per_atom_Å3": {"HSE06": 12.01, "DD-r²SCAN": 11.78, "r²SCAN": 12.08}, "bulk_modulus_GPa": {"HSE06": 206, "DD-r²SCAN": 227, "r²SCAN": 203}, "elastic_constants_in_HSE06_GPa": {"C11": 259, "C12": 173, "C13": 155, "C33": 454, "C44": 101, "C66": 206}, "band_gap_eV": {"HSE06": 2.94, "DD-r²SCAN": 4.32, "r²SCAN": 1.78}, "gap_under_pressure_meV_per_GPa": {"HSE06": 55.0, "DD-r²SCAN": 53.7, "r²SCAN": 53.5, "G₀W₀": 69.0}, "dipole_to_add_per_unit_charge_for_the_conduction_band_in_HSE06_eV": [10.5, 10.5, 15.2, 0.0, 0.0, 0.0]}, "states": [{"charge": 2, "net_spin_μB": 1, "structure_in_HSE06": {"point_group_within_0.04_Å": "mmm", "in_words": "One Ir has 6 O at 1.87 to 1.95 Å, and lies on a site of Sn, which in the perfect crystal has 6 neighbours at a mean 2.06 Å. The largest moments, in μB, are 0.56 on Ir, 0.10 on O, 0.10 on O and 0.10 on O.", "nearest_atoms_Å": ["Ir 0.00 0.00 0.00", "O -1.32 -1.32 0.00", "O 1.32 1.32 0.00", "O -0.88 0.88 1.50", "O 0.88 -0.88 -1.50", "O 0.88 -0.88 1.50", "O -0.88 0.88 -1.50"]}, "Bader_charges_and_volumes_in_HSE06": "Ir +2.37 e and 10.7 Å³; the perfect host's O -1.32 e and 13.1 Å³; the perfect host's Sn +2.64 e and 9.8 Å³", "elastic_dipole_eV": {"HSE06": [-7.2, -7.2, -2.6, 0.0, 0.0, -1.9], "DD-r²SCAN": [-7.9, -7.9, -2.6, 0.0, 0.0, -1.9], "r²SCAN": [-6.9, -6.9, -2.1, 0.0, 0.0, -2.2]}, "relaxation_volume_Å3": {"HSE06": -5.0, "DD-r²SCAN": -4.9, "r²SCAN": -4.8}, "relaxation_volume_with_the_Fermi_level_at_the_conduction_band_Å3": {"HSE06": 12.6, "DD-r²SCAN": 12.3, "r²SCAN": 12.4}, "slopes_of_the_formation_energy": {"meV_per_%_of_biaxial_strain": {"(0 0 1)": {"HSE06": 126, "DD-r²SCAN": 140, "r²SCAN": 123}}, "meV_per_%_of_strain_under_uniaxial_stress": {"[1 0 0]": {"HSE06": 26, "DD-r²SCAN": 28, "r²SCAN": 25}}}}, {"charge": 1, "net_spin_μB": 2, "structure_in_HSE06": {"point_group_within_0.04_Å": "mmm", "in_words": "One Ir has 6 O at 1.94 to 1.97 Å, and lies on a site of Sn, which in the perfect crystal has 6 neighbours at a mean 2.06 Å. The largest moments, in μB, are 1.21 on Ir, 0.14 on O, 0.14 on O and 0.10 on O.", "nearest_atoms_Å": ["Ir 0.00 0.00 0.00", "O -1.37 -1.37 0.00", "O 1.37 1.37 0.00", "O -0.88 0.88 1.52", "O 0.88 -0.88 -1.52", "O 0.88 -0.88 1.52", "O -0.88 0.88 -1.52"]}, "Bader_charges_and_volumes_in_HSE06": "Ir +2.21 e and 11.3 Å³", "elastic_dipole_eV": {"HSE06": [-7.2, -7.2, -4.9, 0.0, 0.0, -1.5], "DD-r²SCAN": [-7.6, -7.6, -4.8, 0.0, 0.0, -1.5], "r²SCAN": [-6.7, -6.7, -4.0, 0.0, 0.0, -1.4]}, "relaxation_volume_Å3": {"HSE06": -5.3, "DD-r²SCAN": -5.0, "r²SCAN": -4.9}, "relaxation_volume_with_the_Fermi_level_at_the_conduction_band_Å3": {"HSE06": 3.5, "DD-r²SCAN": 3.6, "r²SCAN": 3.7}, "slopes_of_the_formation_energy": {"meV_per_%_of_biaxial_strain": {"(0 0 1)": {"HSE06": 110, "DD-r²SCAN": 119, "r²SCAN": 106}}, "meV_per_%_of_strain_under_uniaxial_stress": {"[1 0 0]": {"HSE06": 23, "DD-r²SCAN": 24, "r²SCAN": 21}}}}, {"charge": 0, "net_spin_μB": 1, "structure_in_HSE06": {"point_group_within_0.04_Å": "mmm", "in_words": "One Ir has 6 O at 1.98 to 2.02 Å, and lies on a site of Sn, which in the perfect crystal has 6 neighbours at a mean 2.06 Å. The largest moments, in μB, are 0.71 on Ir.", "nearest_atoms_Å": ["Ir 0.00 0.00 0.00", "O -1.40 -1.40 0.00", "O 1.40 1.40 0.00", "O -0.90 0.90 1.56", "O 0.90 -0.90 -1.56", "O 0.90 -0.90 1.56", "O -0.90 0.90 -1.56"]}, "Bader_charges_and_volumes_in_HSE06": "Ir +1.93 e and 12.2 Å³", "elastic_dipole_eV": {"HSE06": [-5.6, -5.6, -3.6, 0.0, 0.0, -0.7], "DD-r²SCAN": [-5.5, -5.5, -3.5, 0.0, 0.0, -0.7], "r²SCAN": [-5.0, -5.0, -2.8, 0.0, 0.0, -0.6]}, "relaxation_volume_Å3": {"HSE06": -4.1, "DD-r²SCAN": -3.6, "r²SCAN": -3.6}, "slopes_of_the_formation_energy": {"meV_per_%_of_biaxial_strain": {"(0 0 1)": {"HSE06": 87, "DD-r²SCAN": 87, "r²SCAN": 81}}, "meV_per_%_of_strain_under_uniaxial_stress": {"[1 0 0]": {"HSE06": 18, "DD-r²SCAN": 17, "r²SCAN": 16}}}}], "levels": [{"transition": "(+2/+1)", "notes": ["In r²SCAN it lies outside the gap."], "above_the_valence_band_eV": {"HSE06": 0.28, "DD-r²SCAN": 0.56, "r²SCAN": -0.2}, "growth_of_its_distance_from_the_valence_band_meV_per_GPa": {"HSE06": -2, "DD-r²SCAN": -1, "r²SCAN": -1}, "growth_of_its_distance_from_the_conduction_band_meV_per_GPa": {"HSE06": 57, "DD-r²SCAN": 55, "r²SCAN": 54}}, {"transition": "(+1/0)", "above_the_valence_band_eV": {"HSE06": 1.74, "DD-r²SCAN": 2.23, "r²SCAN": 1.13}, "growth_of_its_distance_from_the_valence_band_meV_per_GPa": {"HSE06": 7, "DD-r²SCAN": 9, "r²SCAN": 8}, "growth_of_its_distance_from_the_conduction_band_meV_per_GPa": {"HSE06": 48, "DD-r²SCAN": 45, "r²SCAN": 46}}], "agreement_of_the_methods": "Each of the defect's volumes and slopes has 3 methods. Of the 14 that aren't close to zero, they agree on every sign, and their range is a median 9% of the largest size. They agree on the order of the charges' volumes.", "series_in_HSE06": {"hydrostatic_pressure": {"volume_change_%": [-1.5, 0.0, 1.5], "pressure_GPa": [3.22, 0.0, -2.96], "band_gap_eV": [3.117, 2.944, 2.778], "charge_+2": {"change_in_formation_energy_meV": [-94, 0, 86], "the_same_at_the_conduction_band_meV": [252, 0, -246], "mean_distance_from_Ir_to_its_6_nearest_O_Å": [1.916, 1.922, 1.927]}, "charge_+1": {"change_in_formation_energy_meV": [-102, 0, 97], "the_same_at_the_conduction_band_meV": [70, 0, -69], "mean_distance_from_Ir_to_its_6_nearest_O_Å": [1.954, 1.96, 1.967]}, "charge_0": {"change_in_formation_energy_meV": [-80, 0, 78], "mean_distance_from_Ir_to_its_6_nearest_O_Å": [1.996, 2.004, 2.012]}, "(+2/+1)_above_the_valence_band_eV": [0.268, 0.277, 0.288], "(+1/0)_above_the_valence_band_eV": [1.758, 1.735, 1.716]}, "biaxial_strain_on_(0 0 1)": {"strain_%": [-2.0, -1.0, 0.0, 1.0, 2.0], "stress_GPa": [-6.99, -3.38, 0.0, 3.14, 6.02], "volume_change_per_unit_strain": 1.32, "band_gap_eV": [3.184, 3.058, 2.944, 2.844, 2.76], "rise_of_the_valence_top_beyond_its_mean_slope_meV": [-8, -2, 0, -2, -9], "charge_+2": {"change_in_formation_energy_meV": [-276, -129, 0, 110, 199], "the_same_at_the_conduction_band_meV": [203, 98, 0, -90, -169], "mean_distance_from_Ir_to_its_6_nearest_O_Å": [1.915, 1.918, 1.922, 1.925, 1.928]}, "charge_+1": {"change_in_formation_energy_meV": [-235, -112, 0, 102, 194], "the_same_at_the_conduction_band_meV": [5, 2, 0, 2, 10], "mean_distance_from_Ir_to_its_6_nearest_O_Å": [1.951, 1.956, 1.96, 1.965, 1.969]}, "charge_0": {"change_in_formation_energy_meV": [-176, -88, 0, 86, 171], "mean_distance_from_Ir_to_its_6_nearest_O_Å": [1.992, 1.998, 2.004, 2.01, 2.015]}, "(+2/+1)_above_the_valence_band_eV": [0.318, 0.294, 0.277, 0.269, 0.272], "(+1/0)_above_the_valence_band_eV": [1.794, 1.76, 1.735, 1.719, 1.713]}, "uniaxial_stress_along_[1 0 0]": {"strain_%": [-1.0, 0.0, 1.0], "stress_GPa": [-1.34, 0.0, 1.36], "volume_change_per_unit_strain": 0.27, "band_gap_eV": [2.968, 2.944, 2.923], "charge_+2": {"change_in_formation_energy_meV": [-31, 0, 20], "the_same_at_the_conduction_band_meV": [17, 0, -22], "mean_distance_from_Ir_to_its_6_nearest_O_Å": [1.921, 1.922, 1.923]}, "charge_+1": {"change_in_formation_energy_meV": [-25, 0, 20], "the_same_at_the_conduction_band_meV": [-1, 0, -1], "mean_distance_from_Ir_to_its_6_nearest_O_Å": [1.96, 1.96, 1.962]}, "charge_0": {"change_in_formation_energy_meV": [-18, 0, 18], "mean_distance_from_Ir_to_its_6_nearest_O_Å": [2.003, 2.004, 2.005]}, "(+2/+1)_above_the_valence_band_eV": [0.282, 0.277, 0.277], "(+1/0)_above_the_valence_band_eV": [1.742, 1.735, 1.733]}}, "run_times": ["HSE06 relaxation and search for lower states of the perfect supercell, in the DFT code (120 atoms): 27 s on one H200.", "HSE06 relaxation and search for lower states, in the DFT code, 3 runs (120 atoms): 30 to 43 s each on one H100.", "HSE06 relaxations and searches for lower states under strain of the perfect supercell, in the DFT code, 2 runs (120 atoms): 42 to 43 s each on one H200.", "HSE06 relaxations and searches for lower states under strain of the perfect supercell, in the DFT code (120 atoms): 67 s on one H100.", "HSE06 relaxations and searches for lower states under strain, in the DFT code, 3 runs (120 atoms): 226 to 276 s each on one H100.", "DD-r²SCAN relaxation and search for lower states of the perfect supercell, in the DFT code (120 atoms): 31 s on one H200.", "DD-r²SCAN relaxation and search for lower states, in the DFT code, 3 runs (120 atoms): 41 to 52 s each on one H100.", "r²SCAN relaxation and search for lower states of the perfect supercell, in the DFT code (120 atoms): 69 s on 8 vCPUs (AMD EPYC).", "r²SCAN relaxation and search for lower states, in the DFT code, 3 runs (120 atoms): 284 to 929 s each on 8 vCPUs (Intel Xeon)."]}